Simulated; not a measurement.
{"step": "the O vacancy + H₂ → 2 H on its cations", "site": "a vacancy of O", "place": "0.7 Å into the monoclinic ZrO₂ from interface 1, monoclinic ZrO₂(001) under amorphous SiO₂", "stack": "monoclinic ZrO₂(001) on amorphous SiO₂", "series": ["the reactions of one O vacancy (at O191, a vacancy of O) in a stack of monoclinic ZrO₂(001) on amorphous SiO₂, by the reagent", "the O vacancy + H₂ → 2 H on its cations, at the vacancy that O191 leaves in a stack of monoclinic HfO₂(001) on amorphous SiO₂, and in stacks of the same bonding, by the share of Zr among Hf and Zr"], "model": "The clean cell has 267 atoms and is 11.6 × 11.7 Å in the plane. It repeats 13 Å of monoclinic ZrO₂ and 14 Å of amorphous SiO₂, with no vacuum. The periodic stack has 13 Å of monoclinic ZrO₂(001), at its own lattice, and 14 Å of amorphous SiO₂, with two abrupt interfaces and no hydrogen. The glass was melted and quenched between the crystal's faces, with springs to keep the crystal whole, on the learned potential NEP89, and then annealed on the learned potential PET-MAD, while a restraint kept the layers from polarising along the normal. This one was chosen from 8 that r²SCAN relaxed, by their energies, gaps, built-in fields and odd coordinations. It was made with Hf, of which Zr then replaced all. r²SCAN aged it by keeping whichever of 419 local disturbances lowered it, and relaxed its atoms and its period. It is one model of many possible local structures.", "method": "Plane-wave PAW DFT, with waves that fade out about a cutoff of 510 eV and end at 561, the one k-point (¼, ¼, ¼) and 0.01 eV of Gaussian smearing. A model of springs sketched routes for this step, with its possible partners and the sides from which they meet. PET-MAD and another learned potential followed those, and proposed 1 route. The meta-GGA r²SCAN took a single point at each one's top, and relaxed the ends of each, with all atoms free in a fixed lattice.", "no_result": "No barrier could be calculated, as no route that was tried had both two stable ends and a converged band.", "each_route_in_r²SCAN": ["Its start relaxed to the end's bonds, or most of the way."], "what_one_route's_ends_relaxed_to_in_r²SCAN": {"start": [{"atom": "H268", "bonds_angstrom": {"Zr44": 1.924, "Zr49": 2.305, "Zr35": 2.445}, "bond_angles_degrees": [97.0, 112.6, 130.5]}, {"atom": "H269", "bonds_angstrom": {"Zr49": 1.92, "Zr44": 2.304}, "bond_angles_degrees": [112.8]}, {"atom": "Zr44", "bonds_angstrom": {"H268": 1.924, "O121": 2.077, "O118": 2.124, "O97": 2.164, "O135": 2.212, "O104": 2.233, "H269": 2.304, "O149": 2.313}}, {"atom": "Zr49", "bonds_angstrom": {"H269": 1.92, "O124": 2.018, "O114": 2.038, "O141": 2.077, "O244": 2.281, "H268": 2.305, "O108": 2.591}}], "end": [{"atom": "H268", "bonds_angstrom": {"Zr49": 1.815}}, {"atom": "H269", "bonds_angstrom": {"Zr44": 1.929, "Zr49": 1.982}, "bond_angles_degrees": [148.9]}, {"atom": "Zr44", "bonds_angstrom": {"H269": 1.929, "O121": 2.082, "O118": 2.097, "O97": 2.119, "O135": 2.136, "O149": 2.284, "O104": 2.295}}, {"atom": "Zr49", "bonds_angstrom": {"H268": 1.815, "H269": 1.982, "O124": 2.021, "O114": 2.137, "O141": 2.169, "O244": 2.322, "O108": 2.387}}]}, "run_times": ["r²SCAN relaxation (267 atoms): 86 s on 16 vCPUs (AMD EPYC).", "r²SCAN single point with a search for lower states in the DFT code (267 atoms): 264 s on 16 vCPUs (AMD EPYC).", "sketches of the reaction's routes from a model of springs: 5 s on 2 vCPUs (AMD EPYC).", "searches for saddles and their ends with a learned potential, and not DFT (268 atoms): 23 s on one shared H100.", "search of the reaction's routes with the learned potential PET-MAD (268 atoms): 808 s on 16 vCPUs (Intel Xeon).", "r²SCAN single point (268 atoms): 77 s on 16 vCPUs (AMD EPYC).", "r²SCAN relaxation of a reaction's end in the DFT code, 3 runs (268 atoms): 351 to 1,271 s each on 16 vCPUs (AMD EPYC, Intel Xeon)."]}